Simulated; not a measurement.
{"subject": "Diffusion of N along the Σ13 (31-40)[0001] symmetric tilt boundary of Ru (hcp)", "series": ["Solutes and the host's own atoms diffusing along the Σ13 (31-40)[0001] symmetric tilt boundary of Ru (hcp), in which the moving element changes", "Diffusion of N along grain boundaries of Ru (hcp), in which the boundary changes", "Diffusion of N along the Σ13 (31-40)[0001] symmetric tilt boundary of metals, in which the host changes"], "method": "Plane-wave PAW r²SCAN, at a cutoff of 510 eV, with no spin–orbit coupling, zero-point energy, tunnelling or entropy. The periodic cell has 144 sites and one defect, 8.5 Å from its images. Its size is fixed, as are the atoms at its second boundary, 12.0 Å away. The perfect crystal's cell has 96 sites, and meshes that are about as dense. A learned potential proposed the defect's forms and the hops between them, some of several atoms at once, within about 4.5 Å of the boundary. An optimiser of ours then relaxed on r²SCAN's forces the forms that might be lowest, and the forms and saddles of the lowest routes, aiming at 0.03 eV/Å, on 5 k-points and with a Gaussian smearing of 0.25 eV. Those runs had no spin. For some lesser hop it found only a path that stays under the route's top, and no saddle. Hops in which atoms pass from site to site in a ring round the cell were left out. Each relaxed hop was traced from end to end, in steps that move no atom by more than about 1 Å, so a short one may have no points but its ends and its top. No frequencies were calculated. Each energy is a single point on 30 k-points, with a search for lower electronic states, extrapolated from a smearing of 0.15 eV. There the program solves a few k-points and interpolates to the rest, and the search's trials take a coarser mesh. The other methods are such single points on r²SCAN's deciding structures, on 30 k-points, scaled to their own volume of Ru: PBEsol (480 eV, lengths × 0.9954) and RPBE (480 eV, lengths × 1.0116). Lengths, charges and moments are r²SCAN's. A route is a chain of hops that carries N on without end, at least partly along the named direction, and its migration barrier is its highest point over that defect's lowest form. Each activation energy counts from the lowest state in its own cell, so where the boundary binds the mover it can have a higher one than the crystal and still carry more. An activation energy adds the cost of forming that defect from the lowest state of N in the same cell, with the host's atoms taken from or given to the perfect crystal. N was made to travel only as an interstitial.", "known_errors": "In random cases without a gap, a second search, twice as hard and on another potential, changed the easiest direction's value by 0.03 eV on average (2% of the mean value), and by over 0.1 eV in 4 of 32, and the other direction's by 0.02 eV on average (1% of the mean value), and by over 0.1 eV in 3 of 32. In tests, mostly of metals' grain boundaries, a new search in a cell of about twice the area changed the easiest direction's value by 0.15 eV on average (8% of the mean value), and by over 0.1 eV in 7 of 12, and the other direction's by 0.13 eV on average (6% of the mean value), and by over 0.1 eV in 3 of 11. One ordered boundary or interface at 0 K isn't a real one, which is more disordered and has many routes.", "lab_check": "This sort missed its lab check, of activation energies in metals. Differences between guests in one metal were off by 0.41 eV, or 148% of their measured size. Differences between metals' self-diffusion were off by 0.50 eV, or 54% of their measured size. Most guests' measurements are of the triple product, which includes segregation, and were compared with the route's top over the guest in the perfect crystal. The median of three of our higher-energy boundaries stood for a polycrystal. Each was taken in its easiest direction, though a real polycrystal needs the harder ones too.", "clean_boundary": {"method": "r²SCAN", "crystal": "hcp", "sigma": 13, "disorientation_deg": 27.8, "work_of_separation_J_m2": 5.06, "roomiest_hole_radius_A": 1.99, "roomiest_hole_radius_in_the_bulk_A": 1.89, "repeat_in_coincidence_cells": 1, "found_by": "A search of 13,219 trials on interatomic potentials, ranked by the learned PET-MAD, varied the grains' slide, the boundary's number of atoms and its repeat, at the crystal's composition. r²SCAN relaxed the lowest candidates, and this is the lowest of those that ended soundly, or the simplest that ties with it."}, "in_the_perfect_crystal": [{"defect": "N on a site", "searched": {"PET-MAD": {"starts": 7, "forms": 3}, "r²SCAN": {"forms": 1}}, "forms": [{"form": "A", "N": {"neighbours_A": {"Ru": [1.98, 1.98, 1.98, 1.98, 2.05]}, "next_atom_beyond_those_A": 3.24, "Voronoi_volume_A3": 11.2, "from_the_nearest_Ru_site_A": 1.76, "Bader_charge_e": -1.04}, "over_the_lowest_form_eV": {"r²SCAN": 0.0}}], "lowest_form_over_the_lowest_state_of_N_here_eV": {"r²SCAN": 1.59, "PBEsol": 1.79, "RPBE": 1.47}}, {"defect": "N as an interstitial", "searched": {"PET-MAD": {"starts": 23, "forms": 2, "paths": 15}, "r²SCAN": {"forms": 2, "paths": 2, "further_tops_looked_at": 1}}, "forms": [{"form": "A", "N": {"neighbours_A": {"Ru": [2.01, 2.01, 2.01, 2.01, 2.01, 2.01]}, "next_atom_beyond_those_A": 3.35, "Voronoi_volume_A3": 8.1, "Bader_charge_e": -1.13}, "over_the_lowest_form_eV": {"r²SCAN": 0.0}}], "lowest_form_over_the_lowest_state_of_N_here_eV": {"r²SCAN": 0.0, "PBEsol": 0.0, "RPBE": 0.0}, "main_hops": [{"hop": 1, "between_forms": ["A", "A"], "atoms_that_move_A": [["N", 2.13]], "N_at_the_top": {"neighbours_A": {"Ru": [1.81, 1.82, 1.82]}, "next_atom_beyond_those_A": 2.66, "Voronoi_volume_A3": 9.3, "Bader_charge_e": -0.94}, "top_over_its_two_ends_eV": {"r²SCAN": [1.01, 1.01]}, "top_over_the_lowest_form_eV": {"r²SCAN": 1.01}}], "lowest_route_in_any_direction": {"hops_in_a_repeat": 2, "repeat_A": 4.26, "highest_hop": 1, "migration_barrier_eV": {"r²SCAN": 1.01, "PBEsol": 1.06, "RPBE": 0.88}}}], "at_the_boundary": [{"defect": "N on a site", "searched": {"PET-MAD": {"starts": 29, "forms": 14}, "r²SCAN": {"forms": 1}}, "forms": [{"form": "A", "N": {"height_A": 0.18, "neighbours_A": {"Ru": [2.01, 2.02, 2.09, 2.09, 2.24]}, "next_atom_beyond_those_A": 2.97, "Voronoi_volume_A3": 11.7, "from_the_nearest_Ru_site_A": 1.26, "Bader_charge_e": -1.02}, "over_the_lowest_form_eV": {"r²SCAN": 0.0}}], "lowest_form_over_the_lowest_state_of_N_here_eV": {"r²SCAN": 0.88, "PBEsol": 1.0, "RPBE": 0.85}}, {"defect": "N as an interstitial", "searched": {"PET-MAD": {"starts": 77, "forms": 25, "paths": 391}, "r²SCAN": {"forms": 7, "paths": 9, "further_tops_looked_at": 13}}, "forms": [{"form": "A", "N": {"height_A": 0.73, "neighbours_A": {"Ru": [1.97, 1.97, 2.0, 2.09, 2.23]}, "next_atom_beyond_those_A": 2.67, "Voronoi_volume_A3": 9.7, "Bader_charge_e": -1.02}, "over_the_lowest_form_eV": {"r²SCAN": 0.0}}, {"form": "B", "N": {"height_A": 0.73, "neighbours_A": {"Ru": [1.92, 1.97, 1.99, 2.01, 2.26]}, "next_atom_beyond_those_A": 2.87, "Voronoi_volume_A3": 10.0, "Bader_charge_e": -1.04}, "over_the_lowest_form_eV": {"r²SCAN": 0.02}}, {"form": "C", "N": {"height_A": 0.57, "neighbours_A": {"Ru": [1.96, 1.99, 2.0, 2.04, 2.1, 2.35]}, "next_atom_beyond_those_A": 3.23, "Voronoi_volume_A3": 9.2, "Bader_charge_e": -1.09}, "over_the_lowest_form_eV": {"r²SCAN": 0.53}}], "lowest_form_over_the_lowest_state_of_N_here_eV": {"r²SCAN": 0.0, "PBEsol": 0.0, "RPBE": 0.0}, "main_hops": [{"hop": 1, "between_forms": ["B", "B"], "atoms_that_move_A": [["N", 1.24]], "N_at_the_top": {"height_A": 0.73, "neighbours_A": {"Ru": [1.9, 1.92, 1.99, 2.2, 2.2, 2.32]}, "next_atom_beyond_those_A": 3.08, "Voronoi_volume_A3": 9.3, "Bader_charge_e": -1.07}, "top_over_its_two_ends_eV": {"r²SCAN": [0.5, 0.5]}, "top_over_the_lowest_form_eV": {"r²SCAN": 0.52}}, {"hop": 2, "between_forms": ["A", "A"], "atoms_that_move_A": [["N", 1.33]], "N_at_the_top": {"height_A": 0.83, "neighbours_A": {"Ru": [1.95, 1.97, 1.99]}, "next_atom_beyond_those_A": 2.47, "Voronoi_volume_A3": 9.8, "Bader_charge_e": -1.01}, "top_over_its_two_ends_eV": {"r²SCAN": [0.54, 0.54]}, "top_over_the_lowest_form_eV": {"r²SCAN": 0.54}}, {"hop": 3, "between_forms": ["A", "B"], "atoms_that_move_A": [["N", 1.77]], "N_at_the_top": {"height_A": 0.1, "neighbours_A": {"Ru": [1.87, 1.87, 1.9]}, "next_atom_beyond_those_A": 2.41, "Voronoi_volume_A3": 10.8, "Bader_charge_e": -0.95}, "top_over_its_two_ends_eV": {"r²SCAN": [0.55, 0.53]}, "top_over_the_lowest_form_eV": {"r²SCAN": 0.55}}, {"hop": 4, "between_forms": ["B", "C"], "atoms_that_move_A": [["N", 1.37]], "N_at_the_top": {"height_A": 0.52, "neighbours_A": {"Ru": [1.86, 1.88, 1.95]}, "next_atom_beyond_those_A": 2.46, "Voronoi_volume_A3": 10.4, "Bader_charge_e": -0.97}, "top_over_its_two_ends_eV": {"r²SCAN": [0.9, 0.39]}, "top_over_the_lowest_form_eV": {"r²SCAN": 0.92}}, {"hop": 5, "between_forms": ["C", "A"], "atoms_that_move_A": [["N", 3.08]], "N_at_the_top": {"height_A": 0.61, "neighbours_A": {"Ru": [1.83, 1.86, 1.86]}, "next_atom_beyond_those_A": 2.65, "Voronoi_volume_A3": 10.9, "Bader_charge_e": -0.94}, "top_over_its_two_ends_eV": {"r²SCAN": [1.23, 1.75]}, "top_over_the_lowest_form_eV": {"r²SCAN": 1.75}}], "lowest_route_along_[0001]": {"hops_in_a_repeat": 4, "repeat_A": {"[0001]": 4.26, "[5-720]": 0.0}, "highest_hop": 2, "migration_barrier_eV": {"r²SCAN": 0.54, "PBEsol": 0.58, "RPBE": 0.51}}, "lowest_route_along_[5-720]": {"hops_in_a_repeat": 6, "repeat_A": {"[0001]": 0.0, "[5-720]": 9.75}, "highest_hop": 5, "migration_barrier_eV": {"r²SCAN": 1.75, "PBEsol": 1.91, "RPBE": 1.57}}}], "result": {"in the perfect crystal": {"carried_in_r²SCAN_by": "N as an interstitial", "activation_energy_eV": {"r²SCAN": 1.01, "PBEsol": 1.06, "RPBE": 0.88}}, "along [0001]": {"carried_in_r²SCAN_by": "N as an interstitial", "activation_energy_eV": {"r²SCAN": 0.54, "PBEsol": 0.58, "RPBE": 0.51}}, "along [5-720]": {"carried_in_r²SCAN_by": "N as an interstitial", "activation_energy_eV": {"r²SCAN": 1.75, "PBEsol": 1.91, "RPBE": 1.57}}, "segregation_energy_eV_negative_if_bound": {"r²SCAN": -1.52, "PBEsol": -1.58, "RPBE": -1.39}, "easiest_top_over_the_lowest_state_in_the_perfect_crystal_eV": {"r²SCAN": -0.98, "PBEsol": -1.0, "RPBE": -0.88}, "easiest_direction_less_the_perfect_crystal_eV": {"r²SCAN": -0.47, "PBEsol": -0.48, "RPBE": -0.37}, "agreement": "The methods agree on the sign. In r²SCAN, PBEsol and RPBE the activation energy is lower along the boundary. They span 0.11 eV, or 23% of the largest.", "with_the_segregation_energy_counted": {"about": "That difference plus the segregation energy is the change in the activation energy of the flux of N, while it's dilute and in equilibrium with the perfect crystal. A strongly bound one soon fills its sites, and then gains less.", "easiest_direction_less_the_perfect_crystal_eV": {"r²SCAN": -1.99, "PBEsol": -2.06, "RPBE": -1.75}, "agreement": "The methods agree on the sign. In r²SCAN, PBEsol and RPBE that flux has a lower activation energy along the boundary. They span 0.31 eV, or 15% of the largest."}, "log10_rates": {"about": "The common logarithm of (kT/h) exp(−E/kT), per second, with that activation energy as E. The prefactor is assumed, and entropies and correlation are left out, so it may be off by a few powers of ten.", "at_100_C": {"easiest direction": {"r²SCAN": 5.6, "PBEsol": 5.1, "RPBE": 6.0, "spread": 0.9}, "perfect crystal": {"r²SCAN": -0.8, "PBEsol": -1.4, "RPBE": 1.0, "spread": 2.4}}, "at_400_C": {"easiest direction": {"r²SCAN": 9.1, "PBEsol": 8.8, "RPBE": 9.3, "spread": 0.5}, "perfect crystal": {"r²SCAN": 5.6, "PBEsol": 5.2, "RPBE": 6.6, "spread": 1.4}}}}, "structures": {"of": "N as an interstitial, at the boundary, relaxed in r²SCAN", "cell_A": [[8.5247, 0.0, 0.0], [4.2623, 9.7498, 0.0], [0.0, 0.0, 23.9904]], "boundary_at_z_A": 12.0, "symbols": "Ru Ru Ru Ru Ru Ru Ru Ru Ru Ru Ru Ru Ru Ru Ru Ru Ru Ru Ru Ru Ru Ru Ru Ru Ru Ru Ru Ru Ru Ru Ru Ru Ru Ru Ru Ru Ru Ru Ru Ru Ru Ru Ru Ru Ru Ru Ru Ru Ru Ru Ru Ru Ru Ru Ru Ru Ru Ru Ru Ru Ru Ru Ru Ru Ru Ru Ru Ru Ru Ru Ru Ru Ru Ru Ru Ru Ru Ru Ru Ru Ru Ru Ru Ru Ru Ru Ru Ru Ru Ru Ru Ru Ru Ru Ru Ru Ru Ru Ru Ru Ru Ru Ru Ru Ru Ru Ru Ru Ru Ru Ru Ru Ru Ru Ru Ru Ru Ru Ru Ru Ru Ru Ru Ru Ru Ru Ru Ru Ru Ru Ru Ru Ru Ru Ru Ru Ru Ru Ru Ru Ru Ru Ru Ru N", "lowest_form_A": [[3.2, 2.25, 0.56], [1.07, 8.08, 0.67], [3.2, 9.56, 0.87], [1.07, 5.43, 0.98], [3.2, 6.9, 1.82], [1.07, 2.8, 1.96], [1.07, 7.67, 22.03], [3.2, 2.03, 22.17], [1.07, 0.56, 23.01], [3.2, 4.69, 23.12], [1.07, 3.2, 23.32], [3.2, 7.13, 23.43], [7.46, 2.25, 0.56], [5.33, 8.08, 0.67], [7.46, 9.56, 0.87], [5.33, 5.43, 0.98], [7.46, 6.9, 1.82], [5.33, 2.8, 1.96], [5.33, 7.67, 22.03], [7.46, 2.03, 22.17], [5.33, 0.56, 23.01], [7.46, 4.69, 23.12], [5.33, 3.2, 23.32], [7.46, 7.13, 23.43], [3.2, 4.31, 2.21], [1.07, 0.19, 2.48], [3.2, 1.64, 3.04], [1.07, 7.29, 3.23], [3.2, 8.8, 3.57], [1.07, 4.69, 3.74], [3.2, 6.16, 4.32], [1.07, 2.05, 4.52], [3.2, 3.56, 4.85], [1.07, 9.19, 5.07], [3.2, 0.93, 5.61], [1.07, 6.56, 5.81], [3.2, 8.06, 6.17], [1.07, 3.95, 6.37], [3.2, 5.43, 6.91], [1.07, 1.32, 7.12], [3.2, 2.82, 7.45], [1.07, 8.47, 7.66], [3.21, 0.19, 8.21], [1.07, 5.83, 8.41], [3.21, 7.33, 8.75], [1.07, 3.24, 8.95], [3.2, 4.68, 9.5], [1.07, 0.55, 9.74], [3.2, 2.06, 10.01], [1.08, 7.72, 10.16], [3.19, 9.2, 11.01], [1.08, 5.04, 11.12], [3.18, 6.54, 11.31], [1.05, 2.61, 11.42], [1.12, 7.49, 12.56], [3.22, 1.75, 12.65], [1.06, 0.25, 12.89], [3.2, 4.34, 13.02], [1.06, 2.84, 13.82], [3.18, 6.93, 13.98], [1.06, 5.43, 14.24], [3.19, 9.56, 14.47], [1.07, 8.11, 15.04], [3.19, 2.44, 15.25], [1.05, 0.95, 15.59], [3.18, 5.06, 15.76], [1.06, 3.58, 16.32], [3.19, 7.69, 16.53], [1.06, 6.19, 16.87], [3.19, 0.56, 17.1], [1.06, 8.82, 17.62], [3.19, 3.19, 17.82], [1.06, 1.68, 18.18], [3.2, 5.8, 18.38], [1.06, 4.32, 18.92], [3.2, 8.43, 19.14], [1.06, 6.92, 19.47], [3.19, 1.27, 19.68], [1.06, 9.56, 20.25], [3.2, 3.92, 20.42], [1.06, 2.41, 20.76], [3.2, 6.51, 20.96], [1.06, 5.07, 21.51], [3.2, 9.19, 21.78], [7.46, 4.31, 2.21], [5.33, 0.19, 2.48], [7.46, 1.64, 3.04], [5.33, 7.29, 3.23], [7.46, 8.8, 3.57], [5.33, 4.69, 3.74], [7.46, 6.15, 4.32], [5.33, 2.05, 4.52], [7.46, 3.56, 4.86], [5.33, 9.19, 5.07], [7.46, 0.92, 5.61], [5.33, 6.56, 5.81], [7.46, 8.06, 6.17], [5.33, 3.95, 6.36], [7.46, 5.43, 6.91], [5.34, 1.32, 7.12], [7.47, 2.82, 7.45], [5.34, 8.47, 7.67], [7.47, 0.19, 8.23], [5.34, 5.83, 8.41], [7.47, 7.34, 8.75], [5.34, 3.23, 8.93], [7.46, 4.68, 9.51], [5.35, 0.56, 9.76], [7.47, 2.07, 10.02], [5.32, 7.71, 10.18], [7.5, 9.22, 10.98], [5.33, 5.08, 11.12], [7.51, 6.52, 11.29], [5.32, 2.65, 11.41], [5.33, 7.33, 12.6], [7.4, 1.69, 12.66], [5.31, 0.22, 12.84], [7.46, 4.32, 13.01], [5.32, 2.84, 13.83], [7.48, 6.94, 13.96], [5.32, 5.41, 14.27], [7.45, 9.58, 14.48], [5.3, 8.09, 15.05], [7.46, 2.45, 15.24], [5.32, 0.94, 15.58], [7.46, 5.06, 15.76], [5.32, 3.58, 16.33], [7.46, 7.7, 16.53], [5.33, 6.18, 16.87], [7.45, 0.55, 17.08], [5.33, 8.82, 17.63], [7.46, 3.18, 17.82], [5.32, 1.68, 18.18], [7.46, 5.8, 18.38], [5.32, 4.31, 18.92], [7.46, 8.43, 19.14], [5.32, 6.92, 19.47], [7.46, 1.27, 19.67], [5.33, 9.56, 20.25], [7.46, 3.92, 20.42], [5.33, 2.41, 20.76], [7.46, 6.51, 20.96], [5.33, 5.07, 21.51], [7.46, 9.19, 21.78], [6.79, 8.65, 12.73]], "top_of_the_easiest_route_A": [[3.2, 2.25, 0.56], [1.07, 8.08, 0.67], [3.2, 9.56, 0.87], [1.07, 5.43, 0.98], [3.2, 6.9, 1.82], [1.07, 2.8, 1.96], [1.07, 7.67, 22.03], [3.2, 2.03, 22.17], [1.07, 0.56, 23.01], [3.2, 4.69, 23.12], [1.07, 3.2, 23.32], [3.2, 7.13, 23.43], [7.46, 2.25, 0.56], [5.33, 8.08, 0.67], [7.46, 9.56, 0.87], [5.33, 5.43, 0.98], [7.46, 6.9, 1.82], [5.33, 2.8, 1.96], [5.33, 7.67, 22.03], [7.46, 2.03, 22.17], [5.33, 0.56, 23.01], [7.46, 4.69, 23.12], [5.33, 3.2, 23.32], [7.46, 7.13, 23.43], [3.2, 4.31, 2.21], [1.07, 0.19, 2.48], [3.2, 1.64, 3.04], [1.07, 7.29, 3.23], [3.2, 8.8, 3.57], [1.07, 4.69, 3.74], [3.2, 6.15, 4.32], [1.06, 2.05, 4.52], [3.2, 3.56, 4.85], [1.07, 9.19, 5.07], [3.2, 0.93, 5.6], [1.06, 6.56, 5.81], [3.2, 8.06, 6.17], [1.07, 3.95, 6.36], [3.2, 5.43, 6.91], [1.06, 1.32, 7.12], [3.2, 2.82, 7.45], [1.06, 8.47, 7.66], [3.2, 0.19, 8.2], [1.06, 5.83, 8.41], [3.2, 7.33, 8.75], [1.07, 3.23, 8.94], [3.2, 4.67, 9.49], [1.07, 0.55, 9.75], [3.2, 2.07, 10.01], [1.09, 7.71, 10.16], [3.2, 9.17, 11.01], [1.07, 5.06, 11.12], [3.2, 6.53, 11.32], [1.05, 2.63, 11.42], [1.12, 7.46, 12.57], [3.2, 1.76, 12.64], [1.08, 0.23, 12.84], [3.2, 4.33, 13.02], [1.07, 2.84, 13.82], [3.2, 6.93, 13.97], [1.06, 5.43, 14.24], [3.2, 9.55, 14.48], [1.08, 8.1, 15.04], [3.2, 2.44, 15.25], [1.06, 0.95, 15.59], [3.2, 5.06, 15.76], [1.07, 3.58, 16.32], [3.2, 7.69, 16.53], [1.06, 6.19, 16.87], [3.2, 0.56, 17.11], [1.06, 8.82, 17.63], [3.2, 3.19, 17.82], [1.06, 1.68, 18.18], [3.2, 5.8, 18.38], [1.07, 4.32, 18.92], [3.2, 8.43, 19.14], [1.07, 6.93, 19.47], [3.2, 1.28, 19.68], [1.06, 9.56, 20.25], [3.2, 3.92, 20.42], [1.06, 2.41, 20.76], [3.2, 6.51, 20.96], [1.06, 5.07, 21.51], [3.2, 9.19, 21.78], [7.46, 4.31, 2.21], [5.33, 0.19, 2.48], [7.46, 1.64, 3.04], [5.33, 7.29, 3.23], [7.46, 8.8, 3.57], [5.33, 4.69, 3.74], [7.46, 6.15, 4.31], [5.33, 2.05, 4.52], [7.46, 3.56, 4.85], [5.33, 9.19, 5.07], [7.46, 0.92, 5.61], [5.33, 6.56, 5.81], [7.46, 8.06, 6.16], [5.33, 3.95, 6.36], [7.46, 5.43, 6.91], [5.33, 1.32, 7.12], [7.46, 2.82, 7.45], [5.33, 8.47, 7.66], [7.46, 0.18, 8.24], [5.33, 5.83, 8.41], [7.46, 7.34, 8.75], [5.33, 3.23, 8.94], [7.46, 4.67, 9.5], [5.33, 0.55, 9.75], [7.46, 2.06, 10.03], [5.31, 7.71, 10.16], [7.46, 9.23, 10.98], [5.33, 5.06, 11.12], [7.46, 6.51, 11.28], [5.35, 2.63, 11.42], [5.28, 7.45, 12.57], [7.46, 1.65, 12.66], [5.32, 0.23, 12.84], [7.46, 4.31, 13.01], [5.33, 2.84, 13.82], [7.46, 6.92, 13.91], [5.34, 5.43, 14.25], [7.46, 9.63, 14.5], [5.31, 8.1, 15.04], [7.46, 2.45, 15.24], [5.33, 0.95, 15.59], [7.46, 5.05, 15.78], [5.33, 3.58, 16.32], [7.46, 7.69, 16.54], [5.33, 6.19, 16.87], [7.46, 0.55, 17.08], [5.33, 8.82, 17.63], [7.46, 3.19, 17.82], [5.33, 1.68, 18.18], [7.46, 5.8, 18.38], [5.33, 4.32, 18.92], [7.46, 8.43, 19.13], [5.33, 6.93, 19.47], [7.46, 1.28, 19.67], [5.33, 9.56, 20.26], [7.46, 3.92, 20.42], [5.33, 2.41, 20.76], [7.46, 6.51, 20.96], [5.33, 5.07, 21.51], [7.46, 9.19, 21.78], [7.46, 8.59, 12.83]]}, "run_times": ["search for forms and paths on the learned potential PET-MAD, 15 runs (96 to 145 atoms): 2 to 2,504 s each on 8 vCPUs (AMD EPYC).", "search for forms and paths on the learned potential PET-MAD (145 atoms): 4,317 s on 16 vCPUs (AMD EPYC).", "r²SCAN relaxations of forms, paths and saddles in the DFT code, 28 runs (144 to 145 atoms): 121 to 7,159 s each on 16 vCPUs (AMD EPYC, Intel Xeon).", "r²SCAN single point, with a search for lower electronic states, in the DFT code, 10 runs (144 to 145 atoms): 55 to 76 s each on one H100.", "PBEsol stresses of the perfect crystal, for its lattice, in the DFT code (2 atoms): 13 s on 16 vCPUs (AMD EPYC).", "PBEsol single point, with a search for lower electronic states, in the DFT code, 7 runs (144 to 145 atoms): 27 to 33 s each on one H100.", "RPBE stresses of the perfect crystal, for its lattice, in the DFT code (2 atoms): 13 s on 16 vCPUs (AMD EPYC).", "RPBE single point, with a search for lower electronic states, in the DFT code, 7 runs (144 to 145 atoms): 27 to 33 s each on one H100.", "r²SCAN relaxations of forms, paths and saddles in the DFT code, 5 runs (96 to 97 atoms): 153 to 1,008 s each on 8 vCPUs (AMD EPYC).", "r²SCAN single point, with a search for lower electronic states, in the DFT code, 4 runs (96 to 97 atoms): 584 to 807 s each on 8 vCPUs (AMD EPYC).", "PBEsol single point, with a search for lower electronic states, in the DFT code, 4 runs (96 to 97 atoms): 351 to 420 s each on 8 vCPUs (AMD EPYC).", "RPBE single point, with a search for lower electronic states, in the DFT code, 4 runs (96 to 97 atoms): 338 to 365 s each on 8 vCPUs (AMD EPYC)."]}